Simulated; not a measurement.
{"series": "Clusters of 4 atoms on bare Si(100), with buckled dimers (p(2×2))", "what_changes": "the metal", "about": "These values are gathered from the members' own records, and the series may have further members that aren't given here. A pair of members is compared in the methods that have both. The methods disagree on it if two put it in opposite orders, each by more than any stated margin, and it's otherwise too close to tell if one is within that margin. Signs are counted likewise. A percentage is null where the mean size is within the margin. Agreement between methods doesn't show that they're right.", "quantities": [{"quantity": "heaped less flat, for the whole cluster (positive if flat is lower), in eV", "methods_and_checks": ["Slab DFT in our DFT code, on the lowest flat and heaped clusters that a search with learned potentials and DFT found. Each semilocal method relaxed those, and any hybrid's or VASP's values are single points. A positive binding is a gain. One that breaks or much stretches a bond of the slab counts as reacted, and is used only where no other was found, or where most clusters react. A cluster is heaped if an atom sits on top of others, or stands over 1.2 Å above one and clearly further from the slab, so an upright one counts. Any other is called flat, and can be tilted, puckered or even three-dimensional. Either may be a saddle. This method missed our own marks against measurements. In r²SCAN+rVV10, dimers' binding on metals had a median error of 47% (0.09 eV; always guessing the measured median gives 34%), too strong in 6 of 14, with the right sign in 10 of 11 changes over 0.1 eV. Lone atoms' binding, nearly all on metals, had a median error of 26% (0.53 eV; always guessing the measured median gives 15%), too strong in 21 of 26, with the right sign in 48 of 62 changes over 0.1 eV. Whether the flat cluster of six is the lower gave the observed wetting in 50 of 59 pairs, and wrongly said 'wets' in 9 and 'does not wet' in 0, while guessing that metals alone are wetted gets 50. No nitride, silica or passivated face was among these. The search can miss a form's lowest cluster, and the slab, its mesh or a sheet's cell can be too small. A search of twice the effort from another seed, on 25 random pairs whose surface mostly stays intact, ended over 0.1 eV lower for 8 of 129 structures and as much higher for 1 (by at most 1.2 eV, or 11% of that one's binding against free atoms). It found 6 forms that the first hadn't, and missed 3. With a denser mesh (and a metal one layer thicker) or a wider sheet, the binding per atom of 12 clusters of four against free atoms moved by at most 0.09 eV (2%). Heaped less flat moved by at most 0.11 eV (10% of its mean size), but for one case whose new search missed the lowest heap, by 2.0 eV."], "members": [{"member": "Ag", "note": "In PBEsol its lone adatom is another, from a wider search. Its own record lists doubts.", "r²SCAN+rVV10": 0.91, "PBEsol": 1.08, "rev-vdW-DF2": 1.0, "HSE06+D3(BJ)": 0.92}, {"member": "Al", "note": "In rev-vdW-DF2 its lone adatom is another, from a wider search. In PBEsol and rev-vdW-DF2 a structure is from another search. Its own record lists doubts.", "r²SCAN+rVV10": 1.38, "PBEsol": 1.44, "rev-vdW-DF2": 1.18, "HSE06+D3(BJ)": 1.08}, {"member": "Au", "note": "A reacted structure lies 0.5 eV lower in r²SCAN+rVV10. Its own record lists doubts.", "r²SCAN+rVV10": 0.8, "PBEsol": 1.02, "rev-vdW-DF2": 0.8, "HSE06+D3(BJ)": 0.71}, {"member": "Bi", "note": "In PBEsol its lone adatom is another, from a wider search. Its own record lists doubts.", "r²SCAN+rVV10": 0.73, "PBEsol": 0.7, "rev-vdW-DF2": 0.54, "HSE06+D3(BJ)": 0.64}, {"member": "Cu", "note": "Its heaped form reaches 2.5 Å deeper than the flat one, into the surface or a hollow of it, and so isn't a mound on top. In HSE06+D3(BJ) a structure is from another search. Its own record lists doubts.", "r²SCAN+rVV10": 0.53, "PBEsol": 0.15, "rev-vdW-DF2": 0.34, "HSE06+D3(BJ)": 0.66}, {"member": "In", "note": "Its flat form's atoms differ in height by 1.0 Å, so that form isn't a level layer. In rev-vdW-DF2 its lone adatom is another, from a wider search. Its own record lists doubts.", "r²SCAN+rVV10": 1.73, "PBEsol": 1.7, "rev-vdW-DF2": 1.52, "HSE06+D3(BJ)": 1.76}, {"member": "Mg", "note": "In PBEsol and rev-vdW-DF2 a structure is from another search. Its own record lists doubts.", "r²SCAN+rVV10": 1.86, "PBEsol": 1.54, "rev-vdW-DF2": 1.59, "HSE06+D3(BJ)": 1.56}, {"member": "Mn", "note": "Its flat form's atoms differ in height by 1.7 Å, so that form isn't a level layer. Its heaped form reaches 2.2 Å deeper than the flat one, into the surface or a hollow of it, and so isn't a mound on top. In HSE06+D3(BJ) a structure is from another search. Its own record lists doubts.", "r²SCAN+rVV10": 0.6, "PBEsol": 0.02, "rev-vdW-DF2": 0.42, "HSE06+D3(BJ)": 0.93}, {"member": "Nb", "note": "Its flat form's atoms differ in height by 1.8 Å, so that form isn't a level layer. In rev-vdW-DF2 its lone adatom is another, from a wider search. Its own record lists doubts.", "r²SCAN+rVV10": 1.73, "HSE06+D3(BJ)": 1.95}, {"member": "Ni", "note": "Its flat form's atoms differ in height by 1.0 Å, so that form isn't a level layer. The cluster that the energies use lies wholly beneath the slab's top layer, so they say nothing of how the metal binds to this surface or wets it. A reacted structure lies 0.4 eV lower in r²SCAN+rVV10. Its own record lists doubts.", "r²SCAN+rVV10": 1.73, "PBEsol": 1.73, "rev-vdW-DF2": 1.47, "HSE06+D3(BJ)": 1.65, "r²SCAN+rVV10 in VASP": 1.73}, {"member": "Pd", "note": "Its flat form's atoms differ in height by 1.0 Å, so that form isn't a level layer. Its heaped form reaches 1.2 Å deeper than the flat one, into the surface or a hollow of it, and so isn't a mound on top. Its own record lists doubts.", "r²SCAN+rVV10": 1.04, "PBEsol": 0.8, "rev-vdW-DF2": 0.65, "HSE06+D3(BJ)": 0.86}, {"member": "Sb", "note": "In PBEsol and rev-vdW-DF2 its lone adatom is another, from a wider search. Its own record lists doubts.", "r²SCAN+rVV10": 0.75, "PBEsol": 0.71, "rev-vdW-DF2": 0.55, "HSE06+D3(BJ)": 0.65}, {"member": "Sn", "note": "Its flat form's atoms differ in height by 0.9 Å, so that form isn't a level layer. In rev-vdW-DF2 its lone adatom is another, from a wider search. Its own record lists doubts.", "r²SCAN+rVV10": 1.09, "PBEsol": 0.93, "HSE06+D3(BJ)": 1.29}, {"member": "Ta", "note": "Its flat form's atoms differ in height by 1.8 Å, so that form isn't a level layer. In rev-vdW-DF2 its lone adatom is another, from a wider search. Its own record lists doubts.", "r²SCAN+rVV10": 2.02, "PBEsol": 1.56, "rev-vdW-DF2": 1.47, "HSE06+D3(BJ)": 2.21}, {"member": "Zn", "note": "Its own record lists doubts.", "r²SCAN+rVV10": 0.77, "PBEsol": 0.47, "rev-vdW-DF2": 0.28, "HSE06+D3(BJ)": 0.82}], "agreement": {"margin": 0.05, "all methods": {"on_each_member's_sign": {"agree": 14, "disagree": 0, "too_close_to_tell": 1}, "on_each_pair's_order": {"agree": 73, "disagree": 21, "too_close_to_tell": 11}}, "HSE06+D3(BJ) against r²SCAN+rVV10": {"on_each_member's_sign": {"agree": 15, "disagree": 0}, "on_each_pair's_order": {"agree": 81, "disagree": 10, "too_close_to_tell": 14}, "mean_difference": 0.00133, "mean_absolute_difference_as_percent_of_the_mean_size": 13.0, "mean_absolute_difference_in_changes_between_members_as_percent_of_their_mean_size": 37.4}, "PBEsol against r²SCAN+rVV10": {"on_each_member's_sign": {"agree": 13, "disagree": 0, "too_close_to_tell": 1}, "on_each_pair's_order": {"agree": 74, "disagree": 9, "too_close_to_tell": 8}, "mean_difference": -0.149, "mean_absolute_difference_as_percent_of_the_mean_size": 18.8, "mean_absolute_difference_in_changes_between_members_as_percent_of_their_mean_size": 48.2}, "rev-vdW-DF2 against r²SCAN+rVV10": {"on_each_member's_sign": {"agree": 13, "disagree": 0}, "on_each_pair's_order": {"agree": 65, "disagree": 5, "too_close_to_tell": 8}, "mean_difference": -0.234, "mean_absolute_difference_as_percent_of_the_mean_size": 21.7, "mean_absolute_difference_in_changes_between_members_as_percent_of_their_mean_size": 31.8}}}, {"quantity": "binding per atom, against lone adatoms, in eV", "methods_and_checks": ["Slab DFT in our DFT code, on the lowest flat and heaped clusters that a search with learned potentials and DFT found. Each semilocal method relaxed those, and any hybrid's or VASP's values are single points. A positive binding is a gain. One that breaks or much stretches a bond of the slab counts as reacted, and is used only where no other was found, or where most clusters react. A cluster is heaped if an atom sits on top of others, or stands over 1.2 Å above one and clearly further from the slab, so an upright one counts. Any other is called flat, and can be tilted, puckered or even three-dimensional. Either may be a saddle. This method missed our own marks against measurements. In r²SCAN+rVV10, dimers' binding on metals had a median error of 47% (0.09 eV; always guessing the measured median gives 34%), too strong in 6 of 14, with the right sign in 10 of 11 changes over 0.1 eV. Lone atoms' binding, nearly all on metals, had a median error of 26% (0.53 eV; always guessing the measured median gives 15%), too strong in 21 of 26, with the right sign in 48 of 62 changes over 0.1 eV. Whether the flat cluster of six is the lower gave the observed wetting in 50 of 59 pairs, and wrongly said 'wets' in 9 and 'does not wet' in 0, while guessing that metals alone are wetted gets 50. No nitride, silica or passivated face was among these. The search can miss a form's lowest cluster, and the slab, its mesh or a sheet's cell can be too small. A search of twice the effort from another seed, on 25 random pairs whose surface mostly stays intact, ended over 0.1 eV lower for 8 of 129 structures and as much higher for 1 (by at most 1.2 eV, or 11% of that one's binding against free atoms). It found 6 forms that the first hadn't, and missed 3. With a denser mesh (and a metal one layer thicker) or a wider sheet, the binding per atom of 12 clusters of four against free atoms moved by at most 0.09 eV (2%). Heaped less flat moved by at most 0.11 eV (10% of its mean size), but for one case whose new search missed the lowest heap, by 2.0 eV."], "members": [{"member": "Ag", "note": "In PBEsol its lone adatom is another, from a wider search. Its own record lists doubts.", "r²SCAN+rVV10": 0.12, "PBEsol": 0.19, "rev-vdW-DF2": 0.2, "HSE06+D3(BJ)": 0.13}, {"member": "Al", "note": "In rev-vdW-DF2 its lone adatom is another, from a wider search. In PBEsol and rev-vdW-DF2 a structure is from another search. Its own record lists doubts.", "r²SCAN+rVV10": 0.53, "PBEsol": 0.48, "rev-vdW-DF2": 0.47, "HSE06+D3(BJ)": 0.55}, {"member": "Au", "note": "A reacted structure lies 0.5 eV lower in r²SCAN+rVV10. Its own record lists doubts.", "r²SCAN+rVV10": -0.02, "PBEsol": 0.1, "rev-vdW-DF2": 0.03, "HSE06+D3(BJ)": -0.01}, {"member": "Bi", "note": "In PBEsol its lone adatom is another, from a wider search. Its own record lists doubts.", "r²SCAN+rVV10": 0.52, "PBEsol": 0.53, "rev-vdW-DF2": 0.63, "HSE06+D3(BJ)": 0.61}, {"member": "Co", "note": "Its flat form's atoms differ in height by 2.5 Å, so that form isn't a level layer. The cluster that the energies use lies wholly beneath the slab's top layer, so they say nothing of how the metal binds to this surface or wets it. A reacted structure lies 1.2 eV lower in r²SCAN+rVV10. Its own record lists doubts.", "r²SCAN+rVV10": -0.84, "PBEsol": -0.61, "rev-vdW-DF2": -0.62}, {"member": "Cu", "note": "In r²SCAN+rVV10 the lone adatom has sunk into the surface, while 4 of the 4 atoms of the cluster that the energies use lie over 1.5 Å higher. So its bindings against lone adatoms include the cost of bringing those up, and don't say how atoms bind when they meet on top of the surface. Its heaped form reaches 2.5 Å deeper than the flat one, into the surface or a hollow of it, and so isn't a mound on top. In HSE06+D3(BJ) a structure is from another search. Its own record lists doubts.", "r²SCAN+rVV10": 0.16, "PBEsol": -0.23, "rev-vdW-DF2": 0.19, "HSE06+D3(BJ)": 0.36}, {"member": "Fe", "note": "Its flat form's atoms differ in height by 1.5 Å, so that form isn't a level layer. The cluster that the energies use lies wholly beneath the slab's top layer, so they say nothing of how the metal binds to this surface or wets it. A reacted structure lies 0.9 eV lower in r²SCAN+rVV10. Its own record lists doubts.", "r²SCAN+rVV10": -0.72, "PBEsol": -0.59, "rev-vdW-DF2": -0.54}, {"member": "In", "note": "Its flat form's atoms differ in height by 1.0 Å, so that form isn't a level layer. In rev-vdW-DF2 its lone adatom is another, from a wider search. Its own record lists doubts.", "r²SCAN+rVV10": 0.27, "PBEsol": 0.15, "rev-vdW-DF2": 0.18, "HSE06+D3(BJ)": 0.32}, {"member": "Mg", "note": "In PBEsol and rev-vdW-DF2 a structure is from another search. Its own record lists doubts.", "r²SCAN+rVV10": -0.06, "PBEsol": 0.13, "rev-vdW-DF2": 0.04, "HSE06+D3(BJ)": 0.02}, {"member": "Mn", "note": "In r²SCAN+rVV10 the lone adatom has sunk into the surface, while 3 of the 4 atoms of the cluster that the energies use lie over 1.5 Å higher. So its bindings against lone adatoms include the cost of bringing those up, and don't say how atoms bind when they meet on top of the surface. Its flat form's atoms differ in height by 1.7 Å, so that form isn't a level layer. Its heaped form reaches 2.2 Å deeper than the flat one, into the surface or a hollow of it, and so isn't a mound on top. In HSE06+D3(BJ) a structure is from another search. Its own record lists doubts.", "r²SCAN+rVV10": -0.18, "PBEsol": -1.43, "rev-vdW-DF2": -0.84, "HSE06+D3(BJ)": 0.47}, {"member": "Mo", "note": "Its flat form's atoms differ in height by 1.7 Å, so that form isn't a level layer. Its own record lists doubts.", "r²SCAN+rVV10": 0.64, "HSE06+D3(BJ)": 0.88}, {"member": "Nb", "note": "Its flat form's atoms differ in height by 1.8 Å, so that form isn't a level layer. In rev-vdW-DF2 its lone adatom is another, from a wider search. Its own record lists doubts.", "r²SCAN+rVV10": 0.44, "PBEsol": 0.35, "rev-vdW-DF2": 0.48, "HSE06+D3(BJ)": 0.74}, {"member": "Ni", "note": "Its flat form's atoms differ in height by 1.0 Å, so that form isn't a level layer. The cluster that the energies use lies wholly beneath the slab's top layer, so they say nothing of how the metal binds to this surface or wets it. A reacted structure lies 0.4 eV lower in r²SCAN+rVV10. Its own record lists doubts.", "r²SCAN+rVV10": -0.49, "PBEsol": -0.46, "rev-vdW-DF2": -0.45, "HSE06+D3(BJ)": -0.34}, {"member": "Pd", "note": "In r²SCAN+rVV10 the lone adatom has sunk into the surface, while 2 of the 4 atoms of the cluster that the energies use lie over 1.5 Å higher. So its bindings against lone adatoms include the cost of bringing those up, and don't say how atoms bind when they meet on top of the surface. Its flat form's atoms differ in height by 1.0 Å, so that form isn't a level layer. Its heaped form reaches 1.2 Å deeper than the flat one, into the surface or a hollow of it, and so isn't a mound on top. Its own record lists doubts.", "r²SCAN+rVV10": 0.24, "PBEsol": 0.05, "rev-vdW-DF2": 0.2, "HSE06+D3(BJ)": 0.1}, {"member": "Sb", "note": "In PBEsol and rev-vdW-DF2 its lone adatom is another, from a wider search. Its own record lists doubts.", "r²SCAN+rVV10": 0.56, "PBEsol": 0.48, "rev-vdW-DF2": 0.6, "HSE06+D3(BJ)": 0.64}, {"member": "Sn", "note": "Its flat form's atoms differ in height by 0.9 Å, so that form isn't a level layer. In rev-vdW-DF2 its lone adatom is another, from a wider search. Its own record lists doubts.", "r²SCAN+rVV10": 0.29, "PBEsol": 0.27, "rev-vdW-DF2": 0.27, "HSE06+D3(BJ)": 0.35}, {"member": "Ta", "note": "Its flat form's atoms differ in height by 1.8 Å, so that form isn't a level layer. In rev-vdW-DF2 its lone adatom is another, from a wider search. Its own record lists doubts.", "r²SCAN+rVV10": 0.42, "PBEsol": 0.35, "rev-vdW-DF2": 0.49, "HSE06+D3(BJ)": 0.66}, {"member": "Ti", "note": "Its flat form's atoms differ in height by 1.9 Å, so that form isn't a level layer. Its own record lists doubts.", "r²SCAN+rVV10": -0.12, "rev-vdW-DF2": -0.02, "HSE06+D3(BJ)": 0.19}, {"member": "W", "note": "Its flat form's atoms differ in height by 1.8 Å, so that form isn't a level layer. A reacted structure lies 0.4 eV lower in r²SCAN+rVV10. Its own record lists doubts.", "r²SCAN+rVV10": 0.54, "PBEsol": 0.46, "HSE06+D3(BJ)": 0.76}, {"member": "Zn", "note": "Its own record lists doubts.", "r²SCAN+rVV10": 0.17, "PBEsol": 0.11, "rev-vdW-DF2": 0.04, "HSE06+D3(BJ)": 0.22}], "agreement": {"margin": 0.04, "all methods": {"on_each_member's_sign": {"agree": 14, "disagree": 4, "too_close_to_tell": 2}, "on_each_pair's_order": {"agree": 136, "disagree": 32, "too_close_to_tell": 20}}, "PBEsol against r²SCAN+rVV10": {"on_each_member's_sign": {"agree": 15, "disagree": 2, "too_close_to_tell": 1}, "on_each_pair's_order": {"agree": 125, "disagree": 10, "too_close_to_tell": 18}, "mean_difference": -0.09, "mean_absolute_difference_as_percent_of_the_mean_size": 48.4, "mean_absolute_difference_in_changes_between_members_as_percent_of_their_mean_size": 60.0}, "rev-vdW-DF2 against r²SCAN+rVV10": {"on_each_member's_sign": {"agree": 14, "disagree": 0, "too_close_to_tell": 4}, "on_each_pair's_order": {"agree": 132, "disagree": 4, "too_close_to_tell": 17}, "mean_difference": 0.00333, "mean_absolute_difference_as_percent_of_the_mean_size": 33.5, "mean_absolute_difference_in_changes_between_members_as_percent_of_their_mean_size": 36.5}, "HSE06+D3(BJ) against r²SCAN+rVV10": {"on_each_member's_sign": {"agree": 14, "disagree": 2, "too_close_to_tell": 2}, "on_each_pair's_order": {"agree": 115, "disagree": 20, "too_close_to_tell": 18}, "mean_difference": 0.146, "mean_absolute_difference_as_percent_of_the_mean_size": 50.3, "mean_absolute_difference_in_changes_between_members_as_percent_of_their_mean_size": 51.6}}}, {"quantity": "energy per atom over the bulk metal, in eV", "methods_and_checks": ["Slab DFT in our DFT code, on the lowest flat and heaped clusters that a search with learned potentials and DFT found. Each semilocal method relaxed those, and any hybrid's or VASP's values are single points. A positive binding is a gain. One that breaks or much stretches a bond of the slab counts as reacted, and is used only where no other was found, or where most clusters react. A cluster is heaped if an atom sits on top of others, or stands over 1.2 Å above one and clearly further from the slab, so an upright one counts. Any other is called flat, and can be tilted, puckered or even three-dimensional. Either may be a saddle. This method missed our own marks against measurements. In r²SCAN+rVV10, dimers' binding on metals had a median error of 47% (0.09 eV; always guessing the measured median gives 34%), too strong in 6 of 14, with the right sign in 10 of 11 changes over 0.1 eV. Lone atoms' binding, nearly all on metals, had a median error of 26% (0.53 eV; always guessing the measured median gives 15%), too strong in 21 of 26, with the right sign in 48 of 62 changes over 0.1 eV. Whether the flat cluster of six is the lower gave the observed wetting in 50 of 59 pairs, and wrongly said 'wets' in 9 and 'does not wet' in 0, while guessing that metals alone are wetted gets 50. No nitride, silica or passivated face was among these. The search can miss a form's lowest cluster, and the slab, its mesh or a sheet's cell can be too small. A search of twice the effort from another seed, on 25 random pairs whose surface mostly stays intact, ended over 0.1 eV lower for 8 of 129 structures and as much higher for 1 (by at most 1.2 eV, or 11% of that one's binding against free atoms). It found 6 forms that the first hadn't, and missed 3. With a denser mesh (and a metal one layer thicker) or a wider sheet, the binding per atom of 12 clusters of four against free atoms moved by at most 0.09 eV (2%). Heaped less flat moved by at most 0.11 eV (10% of its mean size), but for one case whose new search missed the lowest heap, by 2.0 eV."], "members": [{"member": "Ag", "note": "In PBEsol its lone adatom is another, from a wider search. Its own record lists doubts.", "r²SCAN+rVV10": 0.27, "PBEsol": 0.22, "rev-vdW-DF2": 0.18}, {"member": "Al", "note": "In rev-vdW-DF2 its lone adatom is another, from a wider search. In PBEsol and rev-vdW-DF2 a structure is from another search. Its own record lists doubts.", "r²SCAN+rVV10": -0.07, "PBEsol": -0.03, "rev-vdW-DF2": -0.12}, {"member": "Au", "note": "A reacted structure lies 0.5 eV lower in r²SCAN+rVV10. Its own record lists doubts.", "r²SCAN+rVV10": 0.09, "PBEsol": 0.04, "rev-vdW-DF2": 0.01}, {"member": "Co", "note": "Its flat form's atoms differ in height by 2.5 Å, so that form isn't a level layer. The cluster that the energies use lies wholly beneath the slab's top layer, so they say nothing of how the metal binds to this surface or wets it. A reacted structure lies 1.2 eV lower in r²SCAN+rVV10. Its own record lists doubts.", "r²SCAN+rVV10": 0.44, "PBEsol": -0.15, "rev-vdW-DF2": 0.26}, {"member": "Cu", "note": "Its heaped form reaches 2.5 Å deeper than the flat one, into the surface or a hollow of it, and so isn't a mound on top. In HSE06+D3(BJ) a structure is from another search. Its own record lists doubts.", "r²SCAN+rVV10": 0.42, "PBEsol": 0.53, "rev-vdW-DF2": 0.46}, {"member": "Fe", "note": "Its flat form's atoms differ in height by 1.5 Å, so that form isn't a level layer. The cluster that the energies use lies wholly beneath the slab's top layer, so they say nothing of how the metal binds to this surface or wets it. A reacted structure lies 0.9 eV lower in r²SCAN+rVV10. Its own record lists doubts.", "r²SCAN+rVV10": 0.74, "PBEsol": 0.07, "rev-vdW-DF2": 0.44}, {"member": "Mg", "note": "In PBEsol and rev-vdW-DF2 a structure is from another search. Its own record lists doubts.", "r²SCAN+rVV10": -0.35, "PBEsol": -0.28, "rev-vdW-DF2": -0.37}, {"member": "Mo", "note": "Its flat form's atoms differ in height by 1.7 Å, so that form isn't a level layer. Its own record lists doubts.", "r²SCAN+rVV10": 1.25}, {"member": "Nb", "note": "Its flat form's atoms differ in height by 1.8 Å, so that form isn't a level layer. In rev-vdW-DF2 its lone adatom is another, from a wider search. Its own record lists doubts.", "r²SCAN+rVV10": 0.58, "PBEsol": 0.61, "rev-vdW-DF2": 0.69}, {"member": "Ni", "note": "Its flat form's atoms differ in height by 1.0 Å, so that form isn't a level layer. The cluster that the energies use lies wholly beneath the slab's top layer, so they say nothing of how the metal binds to this surface or wets it. A reacted structure lies 0.4 eV lower in r²SCAN+rVV10. Its own record lists doubts.", "r²SCAN+rVV10": -0.01, "PBEsol": -0.29, "rev-vdW-DF2": 0.01}, {"member": "Pd", "note": "Its flat form's atoms differ in height by 1.0 Å, so that form isn't a level layer. Its heaped form reaches 1.2 Å deeper than the flat one, into the surface or a hollow of it, and so isn't a mound on top. Its own record lists doubts.", "r²SCAN+rVV10": -0.14, "PBEsol": -0.22, "rev-vdW-DF2": -0.07}, {"member": "Ta", "note": "Its flat form's atoms differ in height by 1.8 Å, so that form isn't a level layer. In rev-vdW-DF2 its lone adatom is another, from a wider search. Its own record lists doubts.", "r²SCAN+rVV10": 1.02, "PBEsol": 1.01, "rev-vdW-DF2": 1.06}, {"member": "Ti", "note": "Its flat form's atoms differ in height by 1.9 Å, so that form isn't a level layer. Its own record lists doubts.", "r²SCAN+rVV10": -0.09, "rev-vdW-DF2": -0.01}, {"member": "W", "note": "Its flat form's atoms differ in height by 1.8 Å, so that form isn't a level layer. A reacted structure lies 0.4 eV lower in r²SCAN+rVV10. Its own record lists doubts.", "r²SCAN+rVV10": 1.96, "PBEsol": 1.77, "rev-vdW-DF2": 1.83}, {"member": "Zn", "note": "Its own record lists doubts.", "r²SCAN+rVV10": 0.01, "PBEsol": 0.09, "rev-vdW-DF2": -0.01}], "agreement": {"margin": 0.04, "all methods": {"on_each_member's_sign": {"agree": 8, "disagree": 1, "too_close_to_tell": 5}, "on_each_pair's_order": {"agree": 70, "disagree": 11, "too_close_to_tell": 10}}, "rev-vdW-DF2 against r²SCAN+rVV10": {"on_each_member's_sign": {"agree": 10, "disagree": 0, "too_close_to_tell": 4}, "on_each_pair's_order": {"agree": 80, "disagree": 2, "too_close_to_tell": 9}, "mean_difference": -0.0364, "mean_absolute_difference_as_percent_of_the_mean_size": 19.9, "mean_absolute_difference_in_changes_between_members_as_percent_of_their_mean_size": 20.0}, "PBEsol against r²SCAN+rVV10": {"on_each_member's_sign": {"agree": 8, "disagree": 1, "too_close_to_tell": 4}, "on_each_pair's_order": {"agree": 63, "disagree": 10, "too_close_to_tell": 5}, "mean_difference": -0.122, "mean_absolute_difference_as_percent_of_the_mean_size": 36.9, "mean_absolute_difference_in_changes_between_members_as_percent_of_their_mean_size": 40.1}}}]}